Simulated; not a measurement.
{"subject": "Diffusion of P in place of Al, with one Al vacancy, along the coincidence interface of Al3Sc(111) with Ti-terminated TiN(111)", "series": ["Vacancies, alone or with a guest, diffusing along the coincidence interface of Al3Sc(111) with Ti-terminated TiN(111), in which the moving element changes", "Diffusion of P in place of Al, with one Al vacancy, along interfaces of Al3Sc (L12), in which the liner or cap changes"], "method": "Plane-wave PAW r²SCAN, at a cutoff of 510 eV, with no spin–orbit coupling, zero-point energy, tunnelling or entropy. The periodic cell has 156 sites and one defect, 10.0 Å from its images. Its size is fixed, as are the atoms at its second interface, 14.3 Å away through the Al3Sc and 9.7 Å on the other side. The perfect crystal's cell has 108 sites, and meshes that are about as dense. A learned potential proposed the defect's forms and the hops between them, some of several atoms at once, from 4.5 Å into the Al3Sc, where heights are negative, to 1.0 Å beyond the interface. The guest wasn't tried on the sites of the TiN or inside that, where it may lie lower. An optimiser of ours then relaxed on r²SCAN's forces the forms that might be lowest, and the forms and saddles of the lowest routes, aiming at 0.03 eV/Å, on 4 k-points and with a Gaussian smearing of 0.25 eV. Those runs had no spin. It passed by those of the host's hops that the potential, corrected by the case's DFT results, put about 0.3 eV or more under their route's top. Hops in which atoms pass from site to site in a ring round the cell, or that take an antisite about half its width from the rest of the defect, were left out. Each relaxed hop was traced from end to end, in steps that move no atom by more than about 1 Å, so a short one may have no points but its ends and its top. No frequencies were calculated. Each energy is a single point on 28 k-points, with a search for lower electronic states, extrapolated from a smearing of 0.15 eV. There the program solves a few k-points and interpolates to the rest, and the search's trials take a coarser mesh. The other methods are such single points on r²SCAN's deciding structures, on 28 k-points, scaled to their own volume of Al3Sc: PBEsol (480 eV, lengths × 0.9961) and RPBE (480 eV, lengths × 1.0128). Lengths, charges and moments are r²SCAN's. A route is a chain of hops that carries P on without end, at least partly along the named direction, and its migration barrier is its highest point over that defect's lowest form. A guest and its vacancy or extra atom travel together, within about half the cell's width, so routes on which they part are left out. Of the host's atoms only Al was sent from site to site, so forms and routes with antisites weren't sought, though any that turned up count. They could raise or lower the barrier. Each migration barrier counts from the lowest state in its own cell, so where the interface binds the mover it can have a higher one than the crystal and still carry more.", "known_errors": "In random cases without a gap, a second search, twice as hard and on another potential, changed the easiest direction's value by 0.03 eV on average (2% of the mean value), and by over 0.1 eV in 4 of 32, and the other direction's by 0.02 eV on average (1% of the mean value), and by over 0.1 eV in 3 of 32. In tests, mostly of metals' grain boundaries, a new search in a cell of about twice the area changed the easiest direction's value by 0.15 eV on average (8% of the mean value), and by over 0.1 eV in 7 of 12, and the other direction's by 0.13 eV on average (6% of the mean value), and by over 0.1 eV in 3 of 11. One ordered boundary or interface at 0 K isn't a real one, which is more disordered and has many routes. ", "lab_check": "This sort missed its lab check, of activation energies along wires' interfaces. Differences between liners or caps were off by 0.39 eV, or 128% of their measured size. Real liners and caps are often amorphous, and ours are crystals.", "clean_interface": {"method": "r²SCAN", "surface_cells_of_wire_and_partner": [1, 4], "angle_between_their_shortest_lattice_vectors_deg": 0.0, "wire_strain_percent": 0, "partner_principal_strains_percent": [-3.4, -3.4], "wire_thickness_A": 14.3, "partner_thickness_A": 9.7, "wire_atoms_in_a_full_layer": 12, "wire_atoms_added_at_the_interface": 0, "wires_outer_layers": [{"atoms": 12, "spacing_from_the_partners_first_layer_A": 2.33}], "pairs_across_the_interface": {"Al-N": {"shortest_A": 3.82}, "Al-Ti": {"shortest_A": 2.82, "within_3.37_A": {"pairs_per_nm2": 31.1, "mean_A": 2.82}}, "Sc-N": {"shortest_A": 4.02}, "Sc-Ti": {"shortest_A": 3.0, "within_3.96_A": {"pairs_per_nm2": 10.4, "mean_A": 3.0}}}, "work_of_separation_J_m2": 3.97, "work_of_parting_one_layer_within_the_wire_J_m2": 2.72, "found_by": "learned potentials' searches over translations and the number of the wire's formula units, with the lowest forms relaxed in r²SCAN. The orientation and termination were chosen, and the interface was kept sharp."}, "in_the_perfect_crystal": [{"defect": "P in place of Al, with one Al vacancy", "searched": {"PET-MAD": {"starts": 30, "forms": 9, "paths": 18}, "r²SCAN": {"forms": 3, "paths": 3, "further_tops_looked_at": 2}}, "forms": [{"form": "A", "P": {"neighbours_A": {"Sc": [2.74, 2.74, 2.78, 2.78], "Al": [2.89, 2.89, 2.93, 2.97, 2.97, 2.99, 2.99]}, "next_atom_beyond_those_A": 4.01, "Voronoi_volume_A3": 18.0, "from_the_nearest_Al_site_A": 0.05, "Bader_charge_e": -1.65}, "emptiest_Al_site_before_it_was_emptied": {"neighbours_A": {"Sc": [2.89, 2.89, 2.89, 2.89], "Al": [2.89, 2.89, 2.89, 2.89, 2.89, 2.89, 2.89, 2.89]}, "next_atom_beyond_those_A": 4.09, "Voronoi_volume_A3": 17.1}, "nearest_atom_to_that_site_now_A": 2.81, "P_to_that_A": 2.85, "over_the_lowest_form_eV": {"r²SCAN": 0.0}}, {"form": "B", "P": {"neighbours_A": {"Sc": [2.73, 2.75, 2.78, 2.78], "Al": [2.93, 2.93, 2.94, 2.94, 2.96, 2.96, 2.96, 2.96]}, "next_atom_beyond_those_A": 4.06, "Voronoi_volume_A3": 16.9, "from_the_nearest_Al_site_A": 0.02, "Bader_charge_e": -1.65}, "emptiest_Al_site_before_it_was_emptied": {"neighbours_A": {"Sc": [2.89, 2.89, 2.89, 2.89], "Al": [2.89, 2.89, 2.89, 2.89, 2.89, 2.89, 2.89, 2.89]}, "next_atom_beyond_those_A": 4.09, "Voronoi_volume_A3": 17.1}, "nearest_atom_to_that_site_now_A": 2.84, "P_to_that_A": 5.8, "over_the_lowest_form_eV": {"r²SCAN": 0.3}}, {"form": "C", "P": {"neighbours_A": {"Sc": [2.75, 2.77, 2.77, 2.77], "Al": [2.91, 2.92, 2.92, 2.94, 2.97, 2.97, 2.98, 2.98]}, "next_atom_beyond_those_A": 4.06, "Voronoi_volume_A3": 16.9, "from_the_nearest_Al_site_A": 0.03, "Bader_charge_e": -1.66}, "emptiest_Al_site_before_it_was_emptied": {"neighbours_A": {"Sc": [2.89, 2.89, 2.89, 2.89], "Al": [2.89, 2.89, 2.89, 2.89, 2.89, 2.89, 2.89, 2.89]}, "next_atom_beyond_those_A": 4.09, "Voronoi_volume_A3": 17.1}, "nearest_atom_to_that_site_now_A": 2.84, "P_to_that_A": 4.99, "over_the_lowest_form_eV": {"r²SCAN": 0.33}}], "main_hops": [{"hop": 1, "between_forms": ["A", "A"], "atoms_that_move_A": [["P", 2.81]], "P_at_the_top": {"neighbours_A": {"Al": [2.41, 2.42, 2.82, 2.82], "Sc": [2.67, 2.67]}, "next_atom_beyond_those_A": 3.65, "Voronoi_volume_A3": 20.4, "Bader_charge_e": -1.9}, "top_over_its_two_ends_eV": {"r²SCAN": [0.77, 0.77]}, "top_over_the_lowest_form_eV": {"r²SCAN": 0.77}}, {"hop": 2, "between_forms": ["C", "B"], "atoms_that_move_A": [["Al", 2.8]], "Al_at_the_top": {"neighbours_A": {"Al": [2.54, 2.56, 3.0, 3.0], "Sc": [2.76, 2.84]}, "next_atom_beyond_those_A": 3.35, "Voronoi_volume_A3": 21.9, "Bader_charge_e": -0.68}, "top_over_its_two_ends_eV": {"r²SCAN": [0.96, 0.99]}, "top_over_the_lowest_form_eV": {"r²SCAN": 1.29}}], "lowest_route_in_any_direction": {"hops_in_a_repeat": 8, "repeat_A": 4.09, "highest_hop": 2, "migration_barrier_eV": {"r²SCAN": 1.29, "PBEsol": 1.14, "RPBE": 1.08}}}], "at_the_interface": [{"defect": "P in place of Al, with one Al vacancy", "searched": {"PET-MAD": {"starts": 50, "forms": 18, "paths": 60}, "r²SCAN": {"forms": 5, "paths": 5, "further_tops_looked_at": 3}}, "forms": [{"form": "A", "P": {"height_A": -0.92, "neighbours_A": {"Ti": [2.6, 2.61, 2.67], "Sc": [2.74, 2.8, 3.02], "Al": [2.78, 2.78, 3.15, 3.18, 3.21]}, "next_atom_beyond_those_A": 3.61, "Voronoi_volume_A3": 17.3, "from_the_nearest_Al_site_A": 0.22}, "emptiest_Al_site_before_it_was_emptied": {"height_A": -3.58, "neighbours_A": {"Sc": [2.83, 2.87, 2.89, 2.89], "Al": [2.85, 2.85, 2.91, 2.91, 2.93, 2.93, 2.96, 2.96]}, "next_atom_beyond_those_A": 4.08, "Voronoi_volume_A3": 17.2}, "nearest_atom_to_that_site_now_A": 2.65, "P_to_that_A": 3.1, "over_the_lowest_form_eV": {"r²SCAN": 0.0}}, {"form": "B", "P": {"height_A": -3.76, "neighbours_A": {"Sc": [2.68, 2.68, 2.73, 2.79], "Al": [2.74, 2.82, 2.94, 2.99, 3.0, 3.17, 3.19]}, "next_atom_beyond_those_A": 3.94, "Voronoi_volume_A3": 17.8, "from_the_nearest_Al_site_A": 0.2}, "emptiest_Al_site_before_it_was_emptied": {"height_A": -3.58, "neighbours_A": {"Sc": [2.83, 2.87, 2.89, 2.89], "Al": [2.85, 2.85, 2.91, 2.91, 2.93, 2.93, 2.96, 2.96]}, "next_atom_beyond_those_A": 4.08, "Voronoi_volume_A3": 17.2}, "nearest_atom_to_that_site_now_A": 2.62, "P_to_that_A": 2.87, "over_the_lowest_form_eV": {"r²SCAN": 0.39}}, {"form": "C", "P": {"height_A": -3.62, "neighbours_A": {"Sc": [2.68, 2.71, 2.72, 2.76], "Al": [2.84, 2.91, 2.94, 3.02, 3.02, 3.06, 3.08]}, "next_atom_beyond_those_A": 4.01, "Voronoi_volume_A3": 18.0, "from_the_nearest_Al_site_A": 0.05}, "emptiest_Al_site_before_it_was_emptied": {"height_A": -3.58, "neighbours_A": {"Sc": [2.83, 2.87, 2.89, 2.89], "Al": [2.85, 2.85, 2.91, 2.91, 2.93, 2.93, 2.96, 2.96]}, "next_atom_beyond_those_A": 4.08, "Voronoi_volume_A3": 17.2}, "nearest_atom_to_that_site_now_A": 2.77, "P_to_that_A": 2.82, "over_the_lowest_form_eV": {"r²SCAN": 0.47}}, {"form": "D", "P": {"height_A": -3.69, "neighbours_A": {"Sc": [2.68, 2.69, 2.72, 2.74], "Al": [2.85, 2.88, 2.91, 2.93, 3.02, 3.11, 3.12, 3.12]}, "next_atom_beyond_those_A": 3.99, "Voronoi_volume_A3": 16.9, "from_the_nearest_Al_site_A": 0.12}, "emptiest_Al_site_before_it_was_emptied": {"height_A": -3.58, "neighbours_A": {"Sc": [2.83, 2.87, 2.89, 2.89], "Al": [2.85, 2.85, 2.91, 2.91, 2.93, 2.93, 2.96, 2.96]}, "next_atom_beyond_those_A": 4.08, "Voronoi_volume_A3": 17.2}, "nearest_atom_to_that_site_now_A": 2.62, "P_to_that_A": 5.72, "over_the_lowest_form_eV": {"r²SCAN": 0.72}}], "main_hops": [{"hop": 1, "between_forms": ["B", "B"], "atoms_that_move_A": [["P", 2.79]], "P_at_the_top": {"height_A": -4.04, "neighbours_A": {"Al": [2.39, 2.47, 2.76, 2.77], "Sc": [2.6, 2.68]}, "next_atom_beyond_those_A": 3.63, "Voronoi_volume_A3": 20.2}, "top_over_its_two_ends_eV": {"r²SCAN": [1.04, 1.04]}, "top_over_the_lowest_form_eV": {"r²SCAN": 1.43}}, {"hop": 2, "between_forms": ["C", "one that isn't listed"], "atoms_that_move_A": [["Al", 2.89]], "Al_at_the_top": {"height_A": -3.98, "neighbours_A": {"Al": [2.53, 2.55, 2.85, 2.86], "Sc": [2.75, 2.81]}, "next_atom_beyond_those_A": 3.56, "Voronoi_volume_A3": 21.6}, "top_over_the_lowest_form_eV": {"r²SCAN": 1.5}}, {"hop": 3, "between_forms": ["D", "C"], "atoms_that_move_A": [["Al", 2.91]], "Al_at_the_top": {"height_A": -3.98, "neighbours_A": {"Al": [2.51, 2.54, 2.86, 2.89], "Sc": [2.74, 2.79]}, "next_atom_beyond_those_A": 3.58, "Voronoi_volume_A3": 21.5}, "top_over_its_two_ends_eV": {"r²SCAN": [0.85, 1.1]}, "top_over_the_lowest_form_eV": {"r²SCAN": 1.57}}], "lowest_route_along_[10-1]": {"hops_in_a_repeat": 16, "repeat_A": {"[10-1]": 2.89, "[-12-1]": 5.0}, "highest_hop": 3, "migration_barrier_eV": {"r²SCAN": 1.57, "PBEsol": 1.5, "RPBE": 1.37}}, "lowest_route_along_[-12-1]": {"hops_in_a_repeat": 16, "repeat_A": {"[10-1]": 2.89, "[-12-1]": 5.0}, "highest_hop": 3, "migration_barrier_eV": {"r²SCAN": 1.57, "PBEsol": 1.5, "RPBE": 1.37}}}], "result": {"in the perfect crystal": {"migration_barrier_eV": {"r²SCAN": 1.29, "PBEsol": 1.14, "RPBE": 1.08}}, "along [10-1]": {"migration_barrier_eV": {"r²SCAN": 1.57, "PBEsol": 1.5, "RPBE": 1.37}}, "along [-12-1]": {"migration_barrier_eV": {"r²SCAN": 1.57, "PBEsol": 1.5, "RPBE": 1.37}}, "segregation_energy_eV_negative_if_bound": {"r²SCAN": -0.6, "PBEsol": -0.54, "RPBE": -0.51}, "easiest_top_over_the_lowest_state_in_the_perfect_crystal_eV": {"r²SCAN": 0.97, "PBEsol": 0.96, "RPBE": 0.86}, "easiest_direction_less_the_perfect_crystal_eV": {"r²SCAN": 0.28, "PBEsol": 0.36, "RPBE": 0.29}, "agreement": "The methods agree on the sign. In r²SCAN, PBEsol and RPBE the migration barrier is higher along the interface. They span 0.08 eV, or 22% of the largest.", "with_the_segregation_energy_counted": {"about": "That difference plus the segregation energy is the change in the activation energy of the flux that this defect carries, while it's dilute and in equilibrium with the perfect crystal. A strongly bound one soon fills its sites, and then gains less. Another defect may carry more.", "easiest_direction_less_the_perfect_crystal_eV": {"r²SCAN": -0.32, "PBEsol": -0.18, "RPBE": -0.22}, "agreement": "The methods agree on the sign. In r²SCAN, PBEsol and RPBE that flux has a lower activation energy along the interface. They span 0.14 eV, or 44% of the largest."}, "log10_rates": {"about": "The common logarithm of (kT/h) exp(−E/kT), per second, with that migration barrier as E. The prefactor is assumed, and entropies and correlation are left out, so it may be off by a few powers of ten. It's for a defect that is already there.", "at_100_C": {"easiest direction": {"r²SCAN": -8.3, "PBEsol": -7.4, "RPBE": -5.6, "spread": 2.7}, "perfect crystal": {"r²SCAN": -4.5, "PBEsol": -2.5, "RPBE": -1.7, "spread": 2.8}}, "at_400_C": {"easiest direction": {"r²SCAN": 1.4, "PBEsol": 1.9, "RPBE": 2.9, "spread": 1.5}, "perfect crystal": {"r²SCAN": 3.5, "PBEsol": 4.6, "RPBE": 5.1, "spread": 1.6}}}}, "structures": {"of": "P in place of Al, with one Al vacancy, at the interface, relaxed in r²SCAN", "cell_A": [[8.6688, 5.0049, 0.0], [-8.6688, 5.0049, 0.0], [0.0, 0.0, 23.9776]], "interface_at_z_A": 11.99, "symbols": "Sc N N N N Ti Ti Ti Ti Sc N N N N Ti Ti Ti Ti Sc N N N N Ti Ti Ti Ti Al Al Al Al Al Al Al Al Al Sc Sc Sc Sc Sc Ti Ti Ti Ti N N N N Ti Ti Ti Ti N N N N Ti Ti Ti Ti Sc Sc Sc Sc Sc Ti Ti Ti Ti N N N N Ti Ti Ti Ti N N N N Ti Ti Ti Ti Sc Sc Sc Sc Sc Ti Ti Ti Ti N N N N Ti Ti Ti Ti N N N N Ti Ti Ti Ti Al Al Al Al Al Al Al Al Al Al Al Al Al Al Al Al Al Al Al Al Al Al Al Al Al Al Al Al Al Al Al Al Al Al Al Al Al Al Al Al Al Al Al P", "lowest_form_A": [[1.44, 4.17, 23.0], [1.44, 0.84, 19.34], [2.9, 3.34, 19.35], [4.33, 0.85, 19.35], [-0.01, 3.34, 19.35], [0.01, 0.01, 20.51], [1.44, 2.5, 20.51], [2.88, 0.01, 20.51], [-1.45, 2.51, 20.58], [-1.45, 9.18, 23.0], [-1.45, 5.84, 19.34], [0.01, 8.34, 19.35], [1.44, 5.85, 19.35], [-2.9, 8.34, 19.35], [-2.88, 5.01, 20.51], [-1.45, 7.5, 20.51], [-0.01, 5.01, 20.51], [-4.34, 7.51, 20.58], [4.33, 9.18, 23.0], [4.33, 5.84, 19.34], [5.79, 8.34, 19.35], [7.22, 5.85, 19.35], [2.88, 8.34, 19.35], [2.9, 5.01, 20.51], [4.33, 7.5, 20.51], [5.77, 5.01, 20.51], [1.44, 7.51, 20.58], [0.05, 1.64, 22.81], [-1.45, 4.23, 22.81], [2.84, 1.64, 22.81], [-2.84, 6.65, 22.81], [-4.34, 9.23, 22.81], [-0.05, 6.65, 22.81], [2.94, 6.65, 22.81], [1.44, 9.23, 22.81], [5.73, 6.65, 22.81], [-1.45, 2.5, 1.29], [1.44, 0.83, 3.67], [1.43, 4.17, 6.04], [-1.44, 2.5, 8.43], [1.52, 1.02, 10.59], [2.89, -0.0, 13.16], [-1.44, 2.52, 13.11], [5.77, 0.0, 13.17], [1.46, 2.53, 13.15], [1.44, 4.18, 14.34], [-0.0, 1.68, 14.33], [-1.45, 4.17, 14.34], [2.9, 1.68, 14.32], [0.0, 3.34, 15.56], [4.34, 0.84, 15.55], [2.89, 3.34, 15.56], [1.45, 0.84, 15.55], [1.45, 2.51, 16.84], [0.0, 0.01, 16.84], [-1.45, 2.51, 16.84], [2.89, 0.01, 16.84], [0.0, 1.67, 18.11], [1.44, 4.18, 18.12], [2.89, 1.67, 18.11], [-1.45, 4.18, 18.12], [-4.33, 7.5, 1.3], [-1.45, 5.83, 3.67], [-1.46, 9.17, 6.06], [-4.43, 7.55, 8.59], [-1.47, 5.86, 10.68], [-0.01, 5.01, 13.19], [-4.35, 7.53, 13.04], [2.88, 4.98, 13.14], [-1.44, 7.52, 13.17], [-1.44, 9.18, 14.33], [-2.9, 6.68, 14.31], [-4.33, 9.17, 14.32], [0.01, 6.69, 14.34], [-2.89, 8.35, 15.55], [1.45, 5.84, 15.56], [-0.0, 8.35, 15.56], [-1.44, 5.84, 15.56], [-1.45, 7.52, 16.84], [-2.89, 5.01, 16.84], [-4.33, 7.51, 16.83], [-0.0, 5.01, 16.84], [-2.89, 6.68, 18.11], [-1.45, 9.18, 18.12], [-0.0, 6.68, 18.12], [-4.33, 9.18, 18.11], [1.45, 7.5, 1.28], [4.33, 5.83, 3.66], [4.35, 9.17, 6.05], [1.44, 7.5, 8.42], [4.28, 5.73, 10.67], [5.8, 5.02, 13.17], [1.44, 7.5, 13.13], [8.67, 5.02, 13.16], [4.32, 7.51, 13.16], [4.33, 9.18, 14.33], [2.88, 6.68, 14.33], [1.44, 9.18, 14.32], [5.78, 6.69, 14.33], [2.89, 8.35, 15.56], [7.22, 5.84, 15.56], [5.78, 8.35, 15.56], [4.33, 5.84, 15.55], [4.33, 7.51, 16.84], [2.89, 5.01, 16.84], [1.44, 7.51, 16.84], [5.78, 5.01, 16.84], [2.89, 6.68, 18.11], [4.33, 9.18, 18.12], [5.78, 6.68, 18.12], [1.44, 9.18, 18.12], [2.87, 0.01, 1.31], [1.44, 2.48, 1.3], [0.02, 0.01, 1.31], [2.89, 3.33, 3.69], [4.33, 0.85, 3.7], [-0.0, 3.33, 3.68], [0.01, 1.66, 6.07], [-1.43, 4.15, 6.07], [2.87, 1.67, 6.1], [0.05, 4.95, 8.44], [2.86, 5.06, 8.31], [4.35, 0.71, 10.88], [-0.02, 3.43, 10.88], [-0.02, 5.01, 1.31], [-1.45, 7.48, 1.3], [-2.88, 5.01, 1.31], [0.0, 8.33, 3.68], [1.44, 5.84, 3.67], [-2.9, 8.33, 3.69], [-2.92, 6.68, 6.08], [-4.36, 9.13, 6.07], [-0.0, 6.67, 6.04], [-2.88, 9.99, 8.42], [-1.45, 7.54, 8.42], [-0.01, 10.01, 8.41], [0.01, 8.42, 10.88], [1.39, 5.84, 10.88], [-2.74, 8.39, 10.88], [5.76, 5.01, 1.31], [4.34, 7.48, 1.3], [2.91, 5.01, 1.3], [5.78, 8.33, 3.68], [7.22, 5.84, 3.7], [2.88, 8.34, 3.67], [2.88, 6.68, 6.03], [1.44, 9.15, 6.03], [5.78, 6.67, 6.05], [2.91, 9.98, 8.4], [4.33, 7.54, 8.43], [5.76, 10.01, 8.41], [5.71, 8.33, 10.87], [7.27, 5.83, 10.86], [2.9, 8.36, 10.88], [2.75, 3.42, 11.07]], "top_of_the_easiest_route_A": [[1.44, 4.17, 23.0], [1.44, 0.84, 19.34], [2.9, 3.34, 19.35], [4.33, 0.85, 19.35], [-0.01, 3.34, 19.35], [0.01, 0.01, 20.51], [1.44, 2.5, 20.51], [2.88, 0.01, 20.51], [-1.45, 2.51, 20.58], [-1.45, 9.18, 23.0], [-1.45, 5.84, 19.34], [0.01, 8.34, 19.35], [1.44, 5.85, 19.35], [-2.9, 8.34, 19.35], [-2.88, 5.01, 20.51], [-1.45, 7.5, 20.51], [-0.01, 5.01, 20.51], [-4.34, 7.51, 20.58], [4.33, 9.18, 23.0], [4.33, 5.84, 19.34], [5.79, 8.34, 19.35], [7.22, 5.85, 19.35], [2.88, 8.34, 19.35], [2.9, 5.01, 20.51], [4.33, 7.5, 20.51], [5.77, 5.01, 20.51], [1.44, 7.51, 20.58], [0.05, 1.64, 22.81], [-1.45, 4.23, 22.81], [2.84, 1.64, 22.81], [-2.84, 6.65, 22.81], [-4.34, 9.23, 22.81], [-0.05, 6.65, 22.81], [2.94, 6.65, 22.81], [1.44, 9.23, 22.81], [5.73, 6.65, 22.81], [-1.46, 2.51, 1.28], [1.42, 0.84, 3.66], [1.41, 4.24, 6.17], [-1.42, 2.63, 8.43], [1.45, 0.87, 10.7], [2.9, 0.0, 13.17], [-1.44, 2.5, 13.12], [5.78, -0.0, 13.16], [1.45, 2.51, 13.19], [1.45, 4.18, 14.34], [-0.0, 1.67, 14.34], [-1.44, 4.16, 14.33], [2.9, 1.67, 14.34], [0.0, 3.34, 15.56], [4.34, 0.84, 15.56], [2.89, 3.34, 15.57], [1.45, 0.83, 15.56], [1.45, 2.51, 16.84], [0.0, 0.0, 16.84], [-1.44, 2.5, 16.84], [2.89, 0.0, 16.84], [0.0, 1.67, 18.12], [1.44, 4.18, 18.12], [2.89, 1.67, 18.12], [-1.44, 4.18, 18.12], [-4.35, 7.52, 1.28], [-1.46, 5.85, 3.65], [-1.51, 9.22, 6.05], [-4.36, 7.48, 8.4], [-1.36, 5.81, 10.53], [0.01, 5.01, 13.16], [-4.34, 7.51, 13.11], [2.89, 5.0, 13.17], [-1.44, 7.51, 13.16], [-1.44, 9.18, 14.33], [-2.89, 6.68, 14.32], [-4.33, 9.17, 14.34], [0.01, 6.68, 14.33], [-2.88, 8.34, 15.56], [1.44, 5.84, 15.56], [0.0, 8.34, 15.57], [-1.44, 5.84, 15.56], [-1.44, 7.51, 16.84], [-2.89, 5.01, 16.84], [-4.33, 7.51, 16.84], [0.0, 5.01, 16.84], [-2.89, 6.68, 18.12], [-1.44, 9.18, 18.12], [-0.0, 6.68, 18.12], [-4.33, 9.18, 18.12], [1.44, 7.52, 1.28], [4.32, 5.85, 3.62], [4.31, 9.22, 6.04], [1.39, 7.33, 8.41], [4.35, 5.86, 10.67], [5.79, 5.0, 13.15], [1.46, 7.52, 13.14], [8.67, 5.0, 13.17], [4.34, 7.51, 13.16], [4.34, 9.18, 14.33], [2.89, 6.68, 14.34], [1.45, 9.18, 14.34], [5.79, 6.67, 14.33], [2.9, 8.35, 15.57], [7.23, 5.84, 15.56], [5.78, 8.35, 15.56], [4.34, 5.84, 15.56], [4.34, 7.51, 16.84], [2.89, 5.01, 16.84], [1.45, 7.51, 16.84], [5.78, 5.01, 16.84], [2.89, 6.68, 18.12], [4.34, 9.18, 18.12], [5.78, 6.68, 18.12], [1.44, 9.18, 18.12], [2.86, 0.02, 1.3], [1.43, 2.48, 1.29], [0.01, 0.02, 1.3], [2.82, 3.35, 3.65], [4.31, 0.87, 3.68], [-0.02, 3.36, 3.69], [-0.04, 1.69, 6.07], [-1.48, 4.19, 6.0], [2.83, 1.68, 6.05], [1.46, 2.56, 8.46], [4.35, 5.24, 8.01], [2.87, 3.39, 10.85], [4.36, 0.78, 10.87], [0.07, 3.36, 10.92], [-0.02, 5.02, 1.3], [-1.45, 7.48, 1.28], [-2.88, 5.03, 1.3], [-0.02, 8.36, 3.67], [1.43, 5.86, 3.69], [-2.89, 8.36, 3.63], [-2.9, 6.69, 6.04], [-4.37, 9.01, 5.82], [-0.04, 6.72, 6.0], [-1.53, 7.7, 8.43], [-0.06, 10.02, 8.42], [-0.03, 8.35, 10.88], [1.48, 5.79, 10.95], [-2.86, 8.36, 10.85], [5.75, 5.03, 1.29], [4.32, 7.49, 1.29], [2.89, 5.03, 1.3], [5.76, 8.36, 3.66], [7.2, 5.87, 3.68], [2.86, 8.35, 3.67], [2.88, 6.71, 6.0], [1.4, 9.16, 6.05], [5.76, 6.73, 6.02], [2.8, 10.0, 8.39], [4.31, 7.73, 8.51], [5.69, 10.06, 8.37], [5.77, 8.38, 10.87], [7.23, 5.79, 10.87], [2.91, 8.36, 10.88], [0.0, 5.01, 8.32]]}, "run_times": ["search for forms and paths on the learned potential PET-MAD (155 atoms): 348 s on 16 vCPUs (Intel Xeon).", "r²SCAN relaxations of forms, paths and saddles in the DFT code, 4 runs (155 atoms): 12 to 74 s each on one H100.", "force constants on the learned potential PET-MAD, from which DFT's optimiser starts, 3 runs (155 atoms): 54 to 195 s each on 8 vCPUs (AMD EPYC).", "search for forms and paths on the learned potential PET-MAD, 7 runs (107 to 155 atoms): 2 to 292 s each on 8 vCPUs (AMD EPYC, Intel Xeon).", "r²SCAN single point, with a search for lower electronic states, in the DFT code, 7 runs (155 atoms): 38 to 46 s each on one H100.", "PBEsol stresses of the perfect crystal, for its lattice, in the DFT code (4 atoms): 5 s on 16 vCPUs (AMD EPYC).", "PBEsol single point, with a search for lower electronic states, in the DFT code, 2 runs (155 atoms): 23 to 25 s each on one H100.", "RPBE stresses of the perfect crystal, for its lattice, in the DFT code (4 atoms): 5 s on 16 vCPUs (AMD EPYC).", "RPBE single point, with a search for lower electronic states, in the DFT code, 2 runs (155 atoms): 22 to 34 s each on one H100.", "r²SCAN single point, with a search for lower electronic states, in the DFT code (156 atoms): 36 s on one H200.", "PBEsol single point, with a search for lower electronic states, in the DFT code (156 atoms): 19 s on one H200.", "RPBE single point, with a search for lower electronic states, in the DFT code (156 atoms): 25 s on one H200.", "r²SCAN relaxations of forms, paths and saddles in the DFT code, 6 runs (107 atoms): 149 to 660 s each on 8 vCPUs (AMD EPYC, AMD EPYC 9755, Intel Xeon).", "r²SCAN single point, with a search for lower electronic states, in the DFT code, 6 runs (107 to 108 atoms): 370 to 550 s each on 8 vCPUs (AMD EPYC, Intel Xeon).", "PBEsol single point, with a search for lower electronic states, in the DFT code, 3 runs (107 to 108 atoms): 115 to 187 s each on 8 vCPUs (AMD EPYC, AMD EPYC 9755).", "RPBE single point, with a search for lower electronic states, in the DFT code, 3 runs (107 to 108 atoms): 118 to 234 s each on 8 vCPUs (AMD EPYC, AMD EPYC 9755)."]}